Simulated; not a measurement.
{"series": "K at the grain boundaries of Au (fcc)", "what_changes": "the boundary", "about": "These values are gathered from the members' own records, and the series may have further members that aren't given here. A pair of members is compared in the methods that have both. The methods disagree on it if two put it in opposite orders, each by more than any stated margin, and it's otherwise too close to tell if one is within that margin. Signs are counted likewise. A percentage is null where the mean size is within the margin. Agreement between methods doesn't show that they're right.", "quantities": [{"quantity": "segregation energy, in eV: the guest's lowest form at the boundary less its lowest in the bulk, so negative where it's bound", "methods_and_checks": ["r²SCAN relaxations, from a learned potential's search, with the other methods as single points on those structures, scaled to their own lattices. They're at 0 K, with one guest in a small periodic cell. In our tests on 14 cases in metals, twice the area moved the lowest segregation energy by 0.04 eV on average (6% of the mean size, and at most 0.20 eV), and the change in the work of separation by 0.05 eV on average (5% of the mean size, and at most 0.39 eV). Harder searches on other potentials found a form over 0.05 eV lower, in the bulk or at the boundary, in none of 40 random cases, and on the faces in 1 of 40. This sort missed its lab check, of segregation energies in metals. Differences between guests' enthalpies in one metal were off by 0.43 eV, or 139% of their measured size. The median of three of our higher-energy boundaries stood for a polycrystal. Ours is the lowest site's energy at 0 K, while a measurement is made hot, and averages over many sites."], "members": [{"member": "Σ9 (221)[1-10] symmetric tilt boundary", "r²SCAN": -1.01, "PBEsol": -0.95, "RPBE": -0.98}, {"member": "Σ7 (321)[-111] symmetric tilt boundary", "r²SCAN": -0.93, "PBEsol": -0.97, "RPBE": -0.94}, {"member": "Σ5 (310)[001] symmetric tilt boundary", "note": "A form that counts at the boundary moves three or more of the host's atoms by over 0.6 Å in this narrow cell, so its energy may depend on the coverage. ", "r²SCAN": -1.3, "PBEsol": -1.37, "RPBE": -1.33}], "agreement": {"margin": 0.05, "all methods": {"on_each_member's_sign": {"agree": 3, "disagree": 0}, "on_each_pair's_order": {"agree": 2, "disagree": 0, "too_close_to_tell": 1}}, "PBEsol against r²SCAN": {"on_each_member's_sign": {"agree": 3, "disagree": 0}, "on_each_pair's_order": {"agree": 2, "disagree": 0, "too_close_to_tell": 1}, "mean_difference": -0.0167, "mean_absolute_difference_as_percent_of_the_mean_size": 5.2, "mean_absolute_difference_in_changes_between_members_as_percent_of_their_mean_size": 35.1}, "RPBE against r²SCAN": {"on_each_member's_sign": {"agree": 3, "disagree": 0}, "on_each_pair's_order": {"agree": 2, "disagree": 0, "too_close_to_tell": 1}, "mean_difference": -0.00333, "mean_absolute_difference_as_percent_of_the_mean_size": 2.2, "mean_absolute_difference_in_changes_between_members_as_percent_of_their_mean_size": 16.2}}}, {"quantity": "change in the ideal work of separation, in eV for each guest, when the boundary is parted into two free faces, with the guest in its lowest form on or just under either face", "methods_and_checks": ["r²SCAN relaxations, from a learned potential's search, with the other methods as single points on those structures, scaled to their own lattices. They're at 0 K, with one guest in a small periodic cell. In our tests on 14 cases in metals, twice the area moved the lowest segregation energy by 0.04 eV on average (6% of the mean size, and at most 0.20 eV), and the change in the work of separation by 0.05 eV on average (5% of the mean size, and at most 0.39 eV). Harder searches on other potentials found a form over 0.05 eV lower, in the bulk or at the boundary, in none of 40 random cases, and on the faces in 1 of 40. This sort passed its lab check, of the sign of a guest's effect on cohesion in metals. Most of those measurements are loose, and the size of the change is unchecked."], "members": [{"member": "Σ9 (221)[1-10] symmetric tilt boundary", "r²SCAN": -1.65, "PBEsol": -2.0, "RPBE": -1.39}, {"member": "Σ7 (321)[-111] symmetric tilt boundary", "r²SCAN": -1.89, "PBEsol": -2.12, "RPBE": -1.58}, {"member": "Σ5 (310)[001] symmetric tilt boundary", "note": "A form that counts at the boundary moves three or more of the host's atoms by over 0.6 Å in this narrow cell, so its energy may depend on the coverage. ", "r²SCAN": -1.4, "PBEsol": -1.65, "RPBE": -1.07}], "agreement": {"margin": 0.05, "all methods": {"on_each_member's_sign": {"agree": 3, "disagree": 0}, "on_each_pair's_order": {"agree": 3, "disagree": 0}}, "PBEsol against r²SCAN": {"on_each_member's_sign": {"agree": 3, "disagree": 0}, "on_each_pair's_order": {"agree": 3, "disagree": 0}, "mean_difference": -0.277, "mean_absolute_difference_as_percent_of_the_mean_size": 16.8, "mean_absolute_difference_in_changes_between_members_as_percent_of_their_mean_size": 24.5}, "RPBE against r²SCAN": {"on_each_member's_sign": {"agree": 3, "disagree": 0}, "on_each_pair's_order": {"agree": 3, "disagree": 0}, "mean_difference": 0.3, "mean_absolute_difference_as_percent_of_the_mean_size": 18.2, "mean_absolute_difference_in_changes_between_members_as_percent_of_their_mean_size": 14.3}}}]}